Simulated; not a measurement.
{"formula": "Cm(OH)2Br", "space_group": "P2_1/m", "property": "Bader charges", "method": {"name": "r²SCAN, with Bader's analysis of the density", "program": "our DFT code", "known_error": "In our tests on over 100 crystals, our DFT code's and VASP's mean charges of an element differed by 0.01 e in the median, and by about 0.3 e at most, in perchlorates, where our DFT code's match a calculation with all the electrons."}, "notes": ["A Bader charge is not an oxidation state: in a salt it's usually smaller, and in an alloy it also counts how the atoms share the space.", "Our own script averages the atoms' charges, and gives any maximum of the density on a bond between two like atoms of a non-metal or metalloid to those atoms.", "The values leave out spin–orbit coupling.", "The remaining notes are on the crystal's structure and ground state.", "Nearly all the compounds of Cm from which the hull is built are copies of like elements' compounds, so a missing competing phase is likelier than usual.", "The gap in r²SCAN is typically 20 to 30% too narrow, by our tests.", "With spin–orbit coupling a gap in r²SCAN is usually too narrow, so it needn't be nearer the real one than the gap without.", "r²SCAN can choose the wrong magnetic order, or give one to a crystal that really has none."], "values": {"mean_charges_e": {"Cm": 2.17, "O": -1.3, "H": 0.58, "Br": -0.72}, "mean_basin_volumes_Å3": {"Cm": 17.3, "O": 13.3, "H": 2.4, "Br": 31.3}}, "structure": {"cell": {"a": 6.273, "b": 3.889, "c": 7.059, "beta": 111.71}, "sites": [["Cm", "2e", 0.195, 0.25, 0.3761], ["O", "2e", 0.0681, 0.25, 0.6573], ["O", "2e", 0.6038, 0.25, 0.4242], ["H", "2e", 0.1861, 0.25, 0.7925], ["H", "2e", 0.6137, 0.25, 0.2908], ["Br", "2e", 0.7342, 0.25, 0.9398]], "relaxed_in": "r²SCAN", "starting_structure": "a guess, made by putting other elements into another crystal's structure, with its cell estimated from like compounds, by learned potentials and a fit to DFT's volumes"}, "ground_state": {"method": "r²SCAN", "program": "our DFT code", "energy_above_hull_meV_per_atom": 0, "magnetic_order": "antiferromagnetic"}, "run_times": {"this_property": ["Our DFT code, r²SCAN single point with Bader charges (24 atoms, 120 k-points, spin-polarised): 42 s on 16 vCPUs (Intel Xeon)."]}}